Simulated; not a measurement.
{"series": "Pairs of Se on a site of Si with a defect between the sites in silicon, at the charge +2", "what_changes": "the partner", "about": "These values are gathered from the members' own records, and the series may have further members that aren't given here. A pair of members is compared in the methods that have both. The methods disagree on it if two put it in opposite orders, each by more than any stated margin, and it's otherwise too close to tell if one is within that margin. Signs are counted likewise. A percentage is null where the mean size is within the margin. Agreement between methods doesn't show that they're right.", "quantities": [{"quantity": "the relaxation volume with the Fermi level tied to the conduction band's edge, in Å³", "methods_and_checks": ["Plane-wave PAW DFT, from supercells' stresses, with each method on its own lattice. Against measurements, and as a share of their mean size, HSE06 missed the volumes of 12 dopants in Si, Ge, GaAs and diamond by 20% on average, the pressure shifts of 16 levels in Si, Ge, GaAs and InP by 19%, and the traceless dipoles of 6 defects in Si and diamond by 26%, with every clear sign right. Most of those levels' shifts are largely the band's own. No other host was checked, and so no oxide or nitride."], "members": [{"member": "an interstitial Ni", "HSE06": 5.1, "DD-r²SCAN": 5.3, "r²SCAN": 5.4}, {"member": "an interstitial O", "HSE06": 11.2, "DD-r²SCAN": 11.4, "r²SCAN": 11.5}], "agreement": {"margin": 0.7, "all methods": {"on_each_member's_sign": {"agree": 2, "disagree": 0}, "on_each_pair's_order": {"agree": 1, "disagree": 0}}, "DD-r²SCAN against HSE06": {"on_each_member's_sign": {"agree": 2, "disagree": 0}, "on_each_pair's_order": {"agree": 1, "disagree": 0}, "mean_difference": 0.2, "mean_absolute_difference_as_percent_of_the_mean_size": 2.5, "mean_absolute_difference_in_changes_between_members_as_percent_of_their_mean_size": 0.0}, "r²SCAN against HSE06": {"on_each_member's_sign": {"agree": 2, "disagree": 0}, "on_each_pair's_order": {"agree": 1, "disagree": 0}, "mean_difference": 0.3, "mean_absolute_difference_as_percent_of_the_mean_size": 3.7, "mean_absolute_difference_in_changes_between_members_as_percent_of_their_mean_size": 0.0}}}]}